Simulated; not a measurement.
{"series": "Sn clusters on bare TiC(100)", "what_changes": "the number of atoms", "about": "These values are gathered from the members' own records, and the series may have further members that aren't given here. A pair of members is compared in the methods that have both. The methods disagree on it if two put it in opposite orders, each by more than any stated margin, and it's otherwise too close to tell if one is within that margin. Signs are counted likewise. A percentage is null where the mean size is within the margin. Agreement between methods doesn't show that they're right.", "quantities": [{"quantity": "binding of the last atom, against a lone adatom, in eV", "methods_and_checks": ["Slab DFT in our DFT code, on the lowest flat and heaped clusters that a search with learned potentials and DFT found. Each semilocal method relaxed those, and any hybrid's or VASP's values are single points. A positive binding is a gain. One that breaks or much stretches a bond of the slab counts as reacted, and is used only where no other was found, or where most clusters react. A cluster is heaped if an atom sits on top of others, or stands over 1.2 Å above one and clearly further from the slab, so an upright one counts. Any other is called flat, and can be tilted, puckered or even three-dimensional. Either may be a saddle. This method missed our own marks against measurements. In r²SCAN+rVV10, dimers' binding on metals had a median error of 47% (0.09 eV; always guessing the measured median gives 34%), too strong in 6 of 14, with the right sign in 10 of 11 changes over 0.1 eV. Lone atoms' binding, nearly all on metals, had a median error of 26% (0.53 eV; always guessing the measured median gives 15%), too strong in 21 of 26, with the right sign in 48 of 62 changes over 0.1 eV. Whether the flat cluster of six is the lower gave the observed wetting in 50 of 59 pairs, and wrongly said 'wets' in 9 and 'does not wet' in 0, while guessing that metals alone are wetted gets 50. No nitride, silica or passivated face was among these. The search can miss a form's lowest cluster, and the slab, its mesh or a sheet's cell can be too small. A search of twice the effort from another seed, on 25 random pairs whose surface mostly stays intact, ended over 0.1 eV lower for 8 of 129 structures and as much higher for 1 (by at most 1.2 eV, or 11% of that one's binding against free atoms). It found 6 forms that the first hadn't, and missed 3. With a denser mesh (and a metal one layer thicker) or a wider sheet, the binding per atom of 12 clusters of four against free atoms moved by at most 0.09 eV (2%). Heaped less flat moved by at most 0.11 eV (10% of its mean size), but for one case whose new search missed the lowest heap, by 2.0 eV."], "members": [{"member": "2 atoms", "note": "Its own record lists doubts.", "r²SCAN+rVV10": 1.35, "RPBE": 1.19, "PBEsol": 1.26}, {"member": "3 atoms", "note": "Its own record lists doubts.", "r²SCAN+rVV10": 1.22, "RPBE": 1.12, "PBEsol": 1.2}, {"member": "4 atoms", "note": "Its own record lists doubts.", "r²SCAN+rVV10": 1.46, "RPBE": 1.25, "PBEsol": 1.41}, {"member": "5 atoms", "note": "Its own record lists doubts.", "r²SCAN+rVV10": 0.84, "RPBE": 0.77, "PBEsol": 0.84}, {"member": "6 atoms", "note": "Its own record lists doubts.", "r²SCAN+rVV10": 0.89, "RPBE": 0.76, "PBEsol": 0.88}], "agreement": {"margin": 0.05, "all methods": {"on_each_member's_sign": {"agree": 5, "disagree": 0}, "on_each_pair's_order": {"agree": 9, "disagree": 0, "too_close_to_tell": 1}}, "RPBE against r²SCAN+rVV10": {"on_each_member's_sign": {"agree": 5, "disagree": 0}, "on_each_pair's_order": {"agree": 9, "disagree": 0, "too_close_to_tell": 1}, "mean_difference": -0.134, "mean_absolute_difference_as_percent_of_the_mean_size": 11.6, "mean_absolute_difference_in_changes_between_members_as_percent_of_their_mean_size": 20.0}, "PBEsol against r²SCAN+rVV10": {"on_each_member's_sign": {"agree": 5, "disagree": 0}, "on_each_pair's_order": {"agree": 9, "disagree": 0, "too_close_to_tell": 1}, "mean_difference": -0.034, "mean_absolute_difference_as_percent_of_the_mean_size": 3.0, "mean_absolute_difference_in_changes_between_members_as_percent_of_their_mean_size": 12.9}}}, {"quantity": "heaped less flat, for the whole cluster (positive if flat is lower), in eV", "methods_and_checks": ["Slab DFT in our DFT code, on the lowest flat and heaped clusters that a search with learned potentials and DFT found. Each semilocal method relaxed those, and any hybrid's or VASP's values are single points. A positive binding is a gain. One that breaks or much stretches a bond of the slab counts as reacted, and is used only where no other was found, or where most clusters react. A cluster is heaped if an atom sits on top of others, or stands over 1.2 Å above one and clearly further from the slab, so an upright one counts. Any other is called flat, and can be tilted, puckered or even three-dimensional. Either may be a saddle. This method missed our own marks against measurements. In r²SCAN+rVV10, dimers' binding on metals had a median error of 47% (0.09 eV; always guessing the measured median gives 34%), too strong in 6 of 14, with the right sign in 10 of 11 changes over 0.1 eV. Lone atoms' binding, nearly all on metals, had a median error of 26% (0.53 eV; always guessing the measured median gives 15%), too strong in 21 of 26, with the right sign in 48 of 62 changes over 0.1 eV. Whether the flat cluster of six is the lower gave the observed wetting in 50 of 59 pairs, and wrongly said 'wets' in 9 and 'does not wet' in 0, while guessing that metals alone are wetted gets 50. No nitride, silica or passivated face was among these. The search can miss a form's lowest cluster, and the slab, its mesh or a sheet's cell can be too small. A search of twice the effort from another seed, on 25 random pairs whose surface mostly stays intact, ended over 0.1 eV lower for 8 of 129 structures and as much higher for 1 (by at most 1.2 eV, or 11% of that one's binding against free atoms). It found 6 forms that the first hadn't, and missed 3. With a denser mesh (and a metal one layer thicker) or a wider sheet, the binding per atom of 12 clusters of four against free atoms moved by at most 0.09 eV (2%). Heaped less flat moved by at most 0.11 eV (10% of its mean size), but for one case whose new search missed the lowest heap, by 2.0 eV."], "members": [{"member": "3 atoms", "note": "Its own record lists doubts.", "r²SCAN+rVV10": 2.06, "RPBE": 1.71, "PBEsol": 1.99}, {"member": "4 atoms", "note": "Its own record lists doubts.", "r²SCAN+rVV10": 2.47, "RPBE": 2.01, "PBEsol": 2.32}, {"member": "5 atoms", "note": "Its own record lists doubts.", "r²SCAN+rVV10": 1.25, "RPBE": 0.94, "PBEsol": 1.19}, {"member": "6 atoms", "note": "Its own record lists doubts.", "r²SCAN+rVV10": 1.01, "RPBE": 0.75, "PBEsol": 0.98}], "agreement": {"margin": 0.05, "all methods": {"on_each_member's_sign": {"agree": 4, "disagree": 0}, "on_each_pair's_order": {"agree": 6, "disagree": 0}}, "RPBE against r²SCAN+rVV10": {"on_each_member's_sign": {"agree": 4, "disagree": 0}, "on_each_pair's_order": {"agree": 6, "disagree": 0}, "mean_difference": -0.345, "mean_absolute_difference_as_percent_of_the_mean_size": 20.3, "mean_absolute_difference_in_changes_between_members_as_percent_of_their_mean_size": 12.3}, "PBEsol against r²SCAN+rVV10": {"on_each_member's_sign": {"agree": 4, "disagree": 0}, "on_each_pair's_order": {"agree": 6, "disagree": 0}, "mean_difference": -0.0775, "mean_absolute_difference_as_percent_of_the_mean_size": 4.6, "mean_absolute_difference_in_changes_between_members_as_percent_of_their_mean_size": 7.1}}}]}